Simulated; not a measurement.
{"formula": "SrIr3P2", "space_group": "C2/m", "property": "orbital make-up of the electronic states", "method": {"name": "r²SCAN, with Löwdin's projections of the states", "program": "our DFT code", "known_error": "In our tests on 61 crystals, our DFT code and VASP agreed within 0.05 eV on a centre and 1 point on a share nine times in ten, but another choice of orbitals often changes a share by 10 to 60% of itself, and typically moves a centre by 0.1 eV, or by 0.3 for an early metal's d and 0.7 for a metal's p."}, "notes": ["Our DFT code projects the states on free atoms' orbitals, made orthogonal by Löwdin's method, and our own script averages over energy, so counts and shares are approximate.", "A shell's centre is the mean energy of the middle 80% of its filled states, over all its element's atoms, and its marks are the means around their 10% and 90% points. Its count includes its share of the bonds, so a formally empty shell has one too.", "Energies are from the Fermi level, and states are counted down to −12 eV, or −17 for P 3p. A shell may have gaps between its marks, so its centre is a mean and needn't be a level. Weight in a distant band can pull a mark far out, and the centre too.", "Densities of states are of both spins, and are converged to about 5%, except beside narrow peaks and in dips. Those at the Fermi level are averaged over about 0.1 eV, so beside a steep edge they take in its tail.", "The rest of the states lies in shells that aren't named, such as most elements' outer s, or in no orbital, as between the atoms. Most metals' empty p shells aren't projected on, so their neighbours' counts and shares take in part of that weight.", "The empty d shell of Sr is projected on for the shares, and not for the counts.", "The d shell of Sr is wide enough to take in part of the neighbours' states, so its weight at the Fermi level can be too high.", "These states are calculated without spin–orbit coupling, which would split Ir 5d."], "structure": {"cell": {"a": 15.961, "b": 3.925, "c": 9.831, "beta": 107.82}, "sites": [["Sr", "2a", 0, 0, 0], ["Sr", "4i", 0.1538, 0, 0.6922], ["Ir", "2d", 0, 0.5, 0.5], ["Ir", "4i", 0.0429, 0, 0.3231], ["Ir", "4i", 0.2245, 0, 0.3999], ["Ir", "4i", 0.3222, 0, 0.0453], ["Ir", "4i", 0.3643, 0, 0.7872], ["P", "4i", 0.2012, 0, 0.1365], ["P", "4i", 0.364, 0, 0.5521], ["P", "4i", 0.4615, 0, 0.2243]], "relaxed_in": "r²SCAN", "starting_structure": "a guess, made by putting other elements into a known structure and scaling its cell"}, "values": {"filled_shells": {"Ir 5d": {"electrons_per_atom": 8.0, "centre_eV": -3.2, "lower_mark_eV": -6.2, "upper_mark_eV": -1.1}, "P 3p": {"electrons_per_atom": 3.6, "centre_eV": -5.23, "lower_mark_eV": -7.7, "upper_mark_eV": -1.7}}, "states_at_the_fermi_level_per_eV_per_atom": 0.35, "mean_states_per_eV_per_atom_in_ranges_from_the_fermi_level": {"−1.5 to 0 eV": 0.66, "−0.3 to 0 eV": 0.32, "0 to 0.3 eV": 0.33, "0 to 1.5 eV": 0.35}, "shares_at_the_fermi_level_percent": {"Ir 5d": 62, "P 3p": 18, "Sr 4d": 10, "the rest": 10}, "states_at_the_fermi_level_per_eV_per_atom_of_its_element": {"Sr 4d": 0.2, "Ir 5d": 0.43, "P 3p": 0.19}}, "ground_state": {"method": "r²SCAN", "program": "our DFT code", "energy_above_hull_meV_per_atom": 138, "magnetic_order": "none"}, "notes_on_the_results": {"notes": ["Within 1.5 eV of the Fermi level the density of states, per eV and atom and averaged over about 0.1 eV, is highest (1.22) at −1.45 eV. Within 1.5 eV of the Fermi level it is lowest (0.23) at +0.45 eV."]}, "run_times": {"this_property": ["Our DFT code, r²SCAN single point with density of states, 2 runs (18 atoms, 324 k-points, 2,023-point k-mesh for the density of states): 95 s to 3.4 min each on 16 vCPUs.", "Of these, the runs added for the analysis of the shells (methods run: r²SCAN) used 54 vCPU-minutes.", "Of these, the runs added for the analysis of the Fermi level (methods run: r²SCAN) used 25 vCPU-minutes.", "A calculation may also rest on runs that weren't added for it."]}}